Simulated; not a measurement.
{"material": "amorphous Si₇₅Al₁₆La₉ oxide", "family": "silicate, aluminate and oxynitride glasses", "design": {"Al": 16, "Mg": 0, "Sr": 0, "La": 9, "Y": 0, "Sc": 0, "Ta": 0, "Ti": 0, "nitrogen": 0}, "nominal_atomic_percent": {"Si": 26.09, "Al": 5.57, "La": 3.13, "O": 65.22}, "method": "One small cell of this glass, which a learned potential quenched from the melt. r²SCAN in the DFT code relaxed the atoms without spin, in a cell whose volume the potential had set, and HSE06 was run on the result. A gap lies between a cell's highest filled and lowest empty levels at Γ, so tail and defect states count. The formation energy is from the elements' crystals and O₂ and N₂ molecules, with no correction. The quench is many orders of magnitude faster than any real melt's, and the glass has no hydrogen or pores, so a deposited film may be denser or lighter. This composition may crystallise or unmix when it is really melted.", "check_against_measurements": "None of these values has been checked against measurements.", "atoms_in_the_cell": {"Al": 5, "La": 3, "O": 52, "Si": 20}, "shows_crystalline_order": false, "formation_energy_ev_per_atom": -3.035, "r2scan_gap_ev": 3.978, "hse06_gap_ev": 5.509, "relaxation": {"converged": true, "steps": 7, "energy_change_ev": -0.109, "largest_force_left_ev_per_angstrom": 0.064}, "structure_from_the_learned_potential": {"cubic_cell_side_angstrom": 10.581, "positions_angstrom": {"Al": [[5.633, 5.479, 9.068], [5.496, 1.64, 1.686], [8.576, 9.085, 3.061], [2.792, 0.006, 2.56], [3.98, 1.471, 6.813]], "La": [[0.417, 7.819, 1.003], [6.558, 9.856, 5.703], [3.293, 5.045, 1.574]], "O": [[6.838, 9.396, 3.247], [2.75, 3.537, 10.171], [8.442, 3.68, 9.551], [8.846, 0.524, 9.857], [2.631, 1.831, 5.812], [7.246, 5.258, 2.864], [1.128, 3.491, 7.953], [4.741, 7.87, 2.654], [9.2, 10.154, 1.767], [7.694, 1.136, 5.048], [0.33, 3.903, 10.421], [9.278, 2.336, 1.114], [2.733, 9.528, 3.908], [3.063, 8.062, 8.227], [4.452, 1.78, 0.339], [4.658, 0.011, 2.284], [6.881, 5.097, 7.942], [5.638, 7.807, 5.176], [3.993, 5.724, 8.52], [1.156, 1.456, 9.739], [5.238, 4.139, 10.169], [2.367, 6.686, 10.503], [0.92, 5.146, 5.743], [4.148, 10.266, 6.989], [7.059, 1.087, 1.3], [6.241, 9.036, 0.729], [6.261, 6.852, 9.933], [0.87, 8.554, 5.618], [1.747, 4.825, 3.084], [8.151, 8.717, 9.353], [0.497, 2.953, 4.536], [1.065, 7.755, 3.035], [1.318, 6.093, 8.16], [5.564, 1.684, 6.128], [2.078, 1.409, 3.24], [9.037, 9.274, 4.778], [5.522, 9.144, 8.788], [9.547, 4.934, 7.528], [4.112, 2.335, 8.312], [0.382, 0.516, 5.31], [3.073, 7.131, 4.676], [9.182, 5.126, 1.154], [4.87, 5.503, 3.741], [5.39, 3.221, 2.566], [7.874, 2.867, 7.058], [1.863, 10.099, 1.076], [3.012, 10.273, 9.348], [8.87, 7.391, 2.455], [9.773, 5.171, 3.737], [0.305, 9.54, 9.643], [9.583, 9.839, 7.332], [6.655, 3.721, 4.87]], "Si": [[3.942, 9.401, 8.334], [2.708, 6.601, 8.868], [1.335, 3.052, 9.497], [10.283, 9.708, 5.765], [8.175, 4.17, 7.999], [8.762, 5.746, 2.62], [0.58, 4.914, 7.305], [4.26, 2.889, 9.791], [6.565, 8.405, 9.841], [0.631, 4.537, 4.244], [1.898, 8.239, 4.349], [9.364, 3.736, 0.293], [6.069, 4.362, 3.528], [1.625, 10.537, 10.101], [5.607, 9.199, 2.205], [8.583, 0.854, 0.901], [1.453, 1.642, 4.729], [9.336, 9.823, 8.978], [4.62, 7.117, 4.168], [6.994, 2.387, 5.76]]}}, "structure_relaxed_by_dft": {"cubic_cell_side_angstrom": 10.581, "positions_angstrom": {"Al": [[5.648, 5.455, 9.076], [5.481, 1.665, 1.693], [8.581, 9.087, 3.062], [2.8, 0.041, 2.556], [3.98, 1.456, 6.826]], "La": [[0.452, 7.781, 0.99], [6.534, 9.877, 5.712], [3.284, 4.906, 1.616]], "O": [[6.848, 9.4, 3.241], [2.746, 3.59, 10.123], [8.432, 3.691, 9.556], [8.842, 0.537, 9.831], [2.648, 1.853, 5.811], [7.251, 5.246, 2.874], [1.127, 3.476, 7.937], [4.74, 7.905, 2.645], [9.162, 10.153, 1.74], [7.697, 1.149, 5.02], [0.329, 3.894, 10.413], [9.263, 2.332, 1.113], [2.724, 9.573, 3.912], [3.051, 8.038, 8.257], [4.329, 1.838, 0.432], [4.677, 0.032, 2.294], [6.887, 5.086, 7.933], [5.607, 7.806, 5.178], [3.999, 5.701, 8.561], [1.182, 1.464, 9.743], [5.273, 4.092, 10.166], [2.359, 6.644, 10.537], [0.935, 5.15, 5.747], [4.118, 10.243, 6.995], [7.028, 1.106, 1.24], [6.248, 9.038, 0.717], [6.284, 6.843, 9.934], [0.881, 8.558, 5.6], [1.702, 4.83, 3.082], [8.149, 8.729, 9.313], [0.487, 2.952, 4.542], [1.051, 7.81, 3.019], [1.32, 6.068, 8.192], [5.591, 1.641, 6.165], [2.135, 1.476, 3.232], [9.059, 9.284, 4.768], [5.51, 9.117, 8.788], [9.553, 4.926, 7.522], [4.114, 2.281, 8.35], [0.427, 0.509, 5.271], [3.051, 7.131, 4.612], [9.192, 5.108, 1.17], [4.862, 5.517, 3.711], [5.386, 3.241, 2.58], [7.893, 2.862, 7.048], [1.852, 10.106, 1.088], [3.027, 10.256, 9.377], [8.873, 7.382, 2.447], [9.761, 5.178, 3.762], [0.308, 9.54, 9.65], [9.619, 9.852, 7.326], [6.624, 3.719, 4.899]], "Si": [[3.933, 9.38, 8.34], [2.715, 6.572, 8.896], [1.341, 3.061, 9.48], [10.304, 9.723, 5.742], [8.178, 4.162, 7.991], [8.761, 5.742, 2.627], [0.584, 4.91, 7.31], [4.246, 2.892, 9.8], [6.564, 8.396, 9.832], [0.608, 4.533, 4.26], [1.905, 8.27, 4.335], [9.368, 3.728, 0.287], [6.067, 4.372, 3.552], [1.631, 10.537, 10.112], [5.626, 9.213, 2.196], [8.562, 0.857, 0.876], [1.48, 1.665, 4.721], [9.349, 9.836, 8.963], [4.614, 7.137, 4.147], [6.997, 2.379, 5.767]]}}, "run_times": ["a learned potential's quench at 7 K/ps in LAMMPS, 4 melts to a run, 4 runs (400 to 402 atoms): 3,915 to 5,135 s each on 4 vCPUs (AMD EPYC).", "a learned potential's quench of 6 small cells in LAMMPS (78 atoms): 195 s on 4 vCPUs (AMD EPYC).", "r²SCAN relaxation, 6 runs (78 to 83 atoms): 27 to 88 s each on 16 vCPUs (AMD EPYC, Intel Xeon).", "r²SCAN single point, 6 runs (78 to 83 atoms): 6 to 21 s each on 16 vCPUs (AMD EPYC, Intel Xeon).", "HSE06 single point, 6 runs (78 to 83 atoms): 17 to 38 s each on 16 vCPUs (AMD EPYC, Intel Xeon)."]}